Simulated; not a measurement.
{"material": "amorphous As₅₁Se₄₉", "family": "chalcogenide glasses", "design": {"Ge": 0, "As": 51, "Sb": 0, "Si": 0, "Ga": 0, "chalcogens": {"Se": 100}}, "nominal_atomic_percent": {"As": 51, "Se": 49.0}, "method": "One small cell of this glass, which a learned potential quenched from the melt. r²SCAN-D3 in the DFT code relaxed the atoms without spin, in a cell whose volume the potential had set, and HSE06 was run on the result. A gap lies between a cell's highest filled and lowest empty levels at Γ. The gap without tail states leaves about four orbitals per hundred atoms out of each band. The formation energy is from the elements' crystals, with no correction. The quench is many orders of magnitude faster than any real melt's, and the glass has no hydrogen or pores, so a deposited film may be denser or lighter. This composition may crystallise or unmix when it is really melted. In tests r²SCAN-D3 lowered the potential's resting cells by 20 to 75 meV/atom, so the potential's structures are approximate.", "check_against_measurements": "None of these values has been checked against measurements.", "atoms_in_the_cell": {"As": 40, "Se": 39}, "shows_crystalline_order": false, "formation_energy_ev_per_atom": 0.008, "r2scan_gap_ev": 0.726, "r2scan_gap_without_tail_states_ev": 1.532, "hse06_gap_ev": 1.061, "hse06_gap_without_tail_states_ev": 2.008, "relaxation": {"converged": true, "steps": 20, "energy_change_ev": -1.735, "largest_force_left_ev_per_angstrom": 0.031}, "structure_from_the_learned_potential": {"cubic_cell_side_angstrom": 13.305, "positions_angstrom": {"As": [[3.015, 6.54, 7.594], [7.008, 7.333, 2.999], [10.078, 12.423, 8.887], [11.66, 12.114, 12.558], [12.216, 5.134, 12.618], [5.923, 2.549, 1.295], [9.731, 5.503, 9.286], [4.156, 7.317, 9.691], [0.527, 12.407, 11.359], [7.152, 9.993, 5.487], [13.185, 8.584, 1.08], [5.637, 3.286, 3.679], [9.711, 1.133, 2.666], [10.46, 11.426, 6.583], [12.915, 1.292, 6.815], [7.978, 6.326, 5.107], [12.558, 12.839, 1.504], [4.903, 2.793, 10.028], [1.162, 10.506, 12.972], [4.659, 7.727, 3.81], [7.42, 8.038, 10.073], [1.251, 12.998, 7.967], [4.767, 6.182, 13.26], [3.429, 9.648, 12.382], [11.168, 8.564, 12.949], [8.691, 6.125, 12.54], [3.474, 2.085, 4.214], [7.204, 3.678, 7.333], [4.258, 0.282, 12.214], [11.353, 2.387, 8.54], [11.149, 3.019, 1.924], [5.046, 11.24, 4.775], [8.375, 10.181, 11.01], [12.947, 9.349, 4.797], [4.768, 11.372, 11.115], [12.758, 1.786, 0.43], [1.908, 5.305, 10.79], [9.038, 2.411, 4.734], [13.227, 6.322, 5.981], [1.122, 4.138, 2.99]], "Se": [[5.476, 2.06, 7.789], [3.049, 1.22, 10.375], [4.235, 9.924, 2.933], [8.015, 9.475, 3.325], [2.351, 4.046, 5.077], [11.335, 7.8, 5.711], [6.286, 1.367, 11.469], [3.595, 10.441, 6.568], [10.012, 4.136, 12.239], [5.982, 5.524, 6.231], [8.39, 12.067, 5.562], [1.186, 7.561, 4.299], [6.609, 10.823, 12.544], [13.296, 11.366, 9.246], [3.429, 4.306, 12.433], [3.513, 6.5, 2.014], [0.799, 7.419, 7.973], [1.561, 12.143, 1.359], [7.852, 11.532, 9.116], [7.462, 4.565, 9.554], [2.383, 8.772, 10.408], [6.805, 1.467, 4.672], [6.753, 4.849, 0.548], [1.74, 11.775, 5.929], [9.25, 1.281, 8.269], [12.537, 2.886, 3.866], [2.59, 4.39, 8.627], [2.409, 2.291, 2.078], [10.758, 4.428, 7.342], [11.888, 9.821, 2.637], [12.062, 7.121, 11.244], [5.655, 8.924, 8.684], [0.046, 3.799, 10.959], [11.044, 1.102, 12.18], [8.042, 1.459, 0.968], [11.573, 13.231, 5.423], [9.951, 7.001, 1.073], [8.84, 4.545, 3.649], [9.09, 7.666, 8.377]]}}, "structure_relaxed_by_dft": {"cubic_cell_side_angstrom": 13.305, "positions_angstrom": {"As": [[2.856, 6.199, 7.721], [7.059, 7.229, 3.088], [9.809, 12.416, 9.071], [11.536, 12.546, 12.826], [11.996, 5.816, 12.62], [5.846, 2.322, 1.181], [9.842, 5.332, 9.219], [3.984, 7.463, 9.559], [0.316, 12.407, 11.509], [7.18, 9.953, 5.671], [13.1, 8.852, 0.847], [5.674, 3.065, 3.544], [9.876, 1.384, 2.416], [10.459, 11.25, 6.92], [12.933, 1.161, 6.894], [7.984, 6.063, 5.118], [12.823, 13.267, 1.579], [5.177, 2.568, 10.325], [1.27, 10.642, 13.002], [4.747, 7.638, 3.925], [7.427, 7.743, 9.922], [1.167, 12.953, 8.184], [4.547, 6.01, 0.133], [3.32, 9.501, 12.091], [11.3, 9.316, 12.512], [8.414, 6.825, 12.435], [3.698, 1.668, 4.193], [7.184, 3.507, 7.387], [4.693, 13.266, 12.395], [11.258, 2.278, 8.554], [11.412, 3.323, 1.956], [5.06, 11.217, 4.934], [8.354, 9.891, 10.754], [12.521, 9.358, 4.664], [4.886, 11.139, 11.101], [13.038, 2.158, 0.432], [1.806, 5.543, 11.03], [9.149, 2.413, 4.566], [0.378, 6.403, 5.414], [1.278, 3.955, 3.435]], "Se": [[5.355, 2.047, 7.943], [3.242, 1.213, 10.907], [4.418, 9.865, 3.057], [8.051, 9.348, 3.523], [2.521, 3.427, 5.426], [11.451, 7.175, 4.994], [6.625, 0.858, 11.271], [3.674, 10.535, 6.826], [9.799, 4.826, 12.594], [5.975, 5.23, 6.175], [8.559, 11.926, 5.608], [1.295, 8.281, 4.179], [6.709, 10.394, 12.484], [13.022, 11.415, 9.421], [2.785, 4.432, 12.935], [3.535, 6.286, 2.35], [0.659, 7.142, 7.728], [1.808, 12.338, 1.253], [7.676, 11.32, 8.963], [7.621, 4.357, 9.622], [2.289, 9.134, 9.933], [6.944, 1.369, 4.668], [6.42, 4.551, 0.35], [1.579, 11.632, 6.229], [9.212, 1.169, 8.008], [12.571, 2.777, 4.02], [2.568, 4.24, 9.137], [2.495, 2.223, 2.153], [10.724, 4.253, 7.212], [11.98, 10.204, 2.443], [11.898, 7.594, 10.996], [5.611, 8.543, 8.215], [13.047, 4.329, 11.024], [11.342, 1.537, 12.106], [8.137, 1.576, 0.752], [11.634, 12.958, 5.614], [9.547, 8.293, 0.574], [8.568, 4.42, 3.417], [9.133, 7.463, 8.243]]}}, "run_times": ["a learned potential's quench at 0.5 K/ps in LAMMPS, 4 melts to a run, 4 runs (400 atoms): 5,828 to 5,893 s each on 4 vCPUs (AMD EPYC).", "a learned potential's quench of 6 small cells in LAMMPS (79 atoms): 249 s on 4 vCPUs (Intel Xeon).", "r²SCAN-D3 relaxation, 6 runs (79 to 82 atoms): 217 to 417 s each on 16 vCPUs (AMD EPYC, Intel Xeon).", "r²SCAN-D3 single point, 6 runs (79 to 82 atoms): 10 to 22 s each on 16 vCPUs (AMD EPYC, Intel Xeon).", "HSE06 single point, 6 runs (79 to 82 atoms): 28 to 63 s each on 16 vCPUs (AMD EPYC, Intel Xeon)."]}